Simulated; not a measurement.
{"formula": "RaCuScS3", "space_group": "Cmcm", "property": "Bader charges", "method": {"name": "r²SCAN, with Bader's analysis of the density", "program": "our DFT code", "known_error": "In our tests on over 100 crystals, our DFT code's and VASP's mean charges of an element differed by 0.01 e in the median, and by about 0.3 e at most, in perchlorates, where our DFT code's match a calculation with all the electrons."}, "notes": ["A Bader charge is not an oxidation state: in a salt it's usually smaller, and in an alloy it also counts how the atoms share the space.", "Our own script averages the atoms' charges, and gives any maximum of the density on a bond between two like atoms of a non-metal or metalloid to those atoms.", "The values leave out spin–orbit coupling.", "The remaining notes are on the crystal's structure and ground state.", "Nearly all the compounds of Ra from which the hull is built are copies of like elements' compounds, so a missing competing phase is likelier than usual.", "r²SCAN puts Cu's and Ag's filled d levels too high, so such a compound's gap is typically 0.6 to 1.1 eV too narrow, and can close."], "values": {"mean_charges_e": {"Ra": 1.52, "Cu": 0.44, "Sc": 1.87, "S": -1.28}, "mean_basin_volumes_Å3": {"Ra": 28.7, "Cu": 12.7, "Sc": 10.3, "S": 27.2}}, "structure": {"cell": {"a": 3.924, "b": 13.778, "c": 9.857}, "sites": [["Ra", "4c", 0, 0.2572, 0.25], ["Cu", "4c", 0, 0.5341, 0.25], ["Sc", "4a", 0, 0, 0], ["S", "4c", 0, 0.9417, 0.25], ["S", "8f", 0, 0.3764, 0.5529]], "relaxed_in": "r²SCAN", "starting_structure": "a guess, made by putting other elements into another crystal's structure, with its cell estimated from like compounds, by learned potentials and a fit to DFT's volumes"}, "ground_state": {"method": "r²SCAN", "program": "our DFT code", "energy_above_hull_meV_per_atom": 0, "magnetic_order": "none"}, "run_times": {"this_property": ["Our DFT code, r²SCAN single point with Bader charges (12 atoms, 144 k-points): 45 s on 4 vCPUs (Intel Xeon)."]}}